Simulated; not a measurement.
{"series": "Ordered monolayers: R = 11-aminoundecyl; bare NiAl(110); 3.46 molecules per nm²", "what_changes": "the head", "about": "These values are gathered from the members' own records, and the series may have further members that aren't given here. A pair of members is compared in the methods that have both. The methods disagree on it if two put it in opposite orders, each by more than any stated margin, and it's otherwise too close to tell if one is within that margin. Signs are counted likewise. A percentage is null where the mean size is within the margin. Agreement between methods doesn't show that they're right.", "quantities": [{"quantity": "the energy of the equation, per molecule, in eV", "methods_and_checks": ["Plane-wave PAW DFT in VASP 6.6.1, at 0 K with no vibrations. rev-vdW-DF2 relaxed the structures, and r²SCAN+rVV10, optB88-vdW and BEEF-vdW are single points on those. These calculations missed our marks against measured monolayers, as their changes of work function are off by 69 to 87%, mostly too negative, and their energies are unchecked. A second, harder search of 55 random layers found a packing over 0.1 eV lower for 3 of them, by up to 0.3 eV (16%). It moved their changes of work function, which depend strongly on the packing, by about 0.14 eV (12%) on average, and by up to 1.6 eV."], "members": [{"member": "R–COOH → RCOO* + ½ H₂", "rev-vdW-DF2": -2.39, "r²SCAN+rVV10": -2.37, "optB88-vdW": -2.91, "BEEF-vdW": -2.19}, {"member": "R–PO(OH)₂ → RPO₃H* + ½ H₂", "rev-vdW-DF2": -3.17, "r²SCAN+rVV10": -3.2, "optB88-vdW": -3.71, "BEEF-vdW": -2.84}, {"member": "R–SH → RS* + ½ H₂", "rev-vdW-DF2": -2.12, "r²SCAN+rVV10": -2.2, "optB88-vdW": -2.49, "BEEF-vdW": -1.55}], "agreement": {"margin": 0.1, "all methods": {"on_each_member's_sign": {"agree": 3, "disagree": 0}, "on_each_pair's_order": {"agree": 3, "disagree": 0}}, "r²SCAN+rVV10 against rev-vdW-DF2": {"on_each_member's_sign": {"agree": 3, "disagree": 0}, "on_each_pair's_order": {"agree": 3, "disagree": 0}, "mean_difference": -0.03, "mean_absolute_difference_as_percent_of_the_mean_size": 1.7, "mean_absolute_difference_in_changes_between_members_as_percent_of_their_mean_size": 9.5}, "optB88-vdW against rev-vdW-DF2": {"on_each_member's_sign": {"agree": 3, "disagree": 0}, "on_each_pair's_order": {"agree": 3, "disagree": 0}, "mean_difference": -0.477, "mean_absolute_difference_as_percent_of_the_mean_size": 18.6, "mean_absolute_difference_in_changes_between_members_as_percent_of_their_mean_size": 16.2}, "BEEF-vdW against rev-vdW-DF2": {"on_each_member's_sign": {"agree": 3, "disagree": 0}, "on_each_pair's_order": {"agree": 3, "disagree": 0}, "mean_difference": 0.367, "mean_absolute_difference_as_percent_of_the_mean_size": 14.3, "mean_absolute_difference_in_changes_between_members_as_percent_of_their_mean_size": 35.2}}}, {"quantity": "the change of work function, in eV", "methods_and_checks": ["Plane-wave PAW DFT in VASP 6.6.1, at 0 K with no vibrations. rev-vdW-DF2 relaxed the structures, and r²SCAN+rVV10, optB88-vdW and BEEF-vdW are single points on those. These calculations missed our marks against measured monolayers, as their changes of work function are off by 69 to 87%, mostly too negative, and their energies are unchecked. A second, harder search of 55 random layers found a packing over 0.1 eV lower for 3 of them, by up to 0.3 eV (16%). It moved their changes of work function, which depend strongly on the packing, by about 0.14 eV (12%) on average, and by up to 1.6 eV."], "members": [{"member": "R–COOH → RCOO* + ½ H₂", "rev-vdW-DF2": -2.29, "r²SCAN+rVV10": -2.44, "optB88-vdW": -2.27, "BEEF-vdW": -2.19}, {"member": "R–PO(OH)₂ → RPO₃H* + ½ H₂", "rev-vdW-DF2": -1.86, "r²SCAN+rVV10": -1.97, "optB88-vdW": -1.84, "BEEF-vdW": -1.78}, {"member": "R–SH → RS* + ½ H₂", "rev-vdW-DF2": -1.81, "r²SCAN+rVV10": -1.91, "optB88-vdW": -1.79, "BEEF-vdW": -1.71}], "agreement": {"margin": 0.3, "all methods": {"on_each_member's_sign": {"agree": 3, "disagree": 0}, "on_each_pair's_order": {"agree": 2, "disagree": 0, "too_close_to_tell": 1}}, "r²SCAN+rVV10 against rev-vdW-DF2": {"on_each_member's_sign": {"agree": 3, "disagree": 0}, "on_each_pair's_order": {"agree": 2, "disagree": 0, "too_close_to_tell": 1}, "mean_difference": -0.12, "mean_absolute_difference_as_percent_of_the_mean_size": 6.0, "mean_absolute_difference_in_changes_between_members_as_percent_of_their_mean_size": 10.4}, "optB88-vdW against rev-vdW-DF2": {"on_each_member's_sign": {"agree": 3, "disagree": 0}, "on_each_pair's_order": {"agree": 2, "disagree": 0, "too_close_to_tell": 1}, "mean_difference": 0.02, "mean_absolute_difference_as_percent_of_the_mean_size": 1.0, "mean_absolute_difference_in_changes_between_members_as_percent_of_their_mean_size": 0.0}, "BEEF-vdW against rev-vdW-DF2": {"on_each_member's_sign": {"agree": 3, "disagree": 0}, "on_each_pair's_order": {"agree": 2, "disagree": 0, "too_close_to_tell": 1}, "mean_difference": 0.0933, "mean_absolute_difference_as_percent_of_the_mean_size": 4.7, "mean_absolute_difference_in_changes_between_members_as_percent_of_their_mean_size": 4.2}}}]}